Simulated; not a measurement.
{"formula": "Fr2NaCmF6", "space_group": "Fm-3m", "property": "magnetic ground state among collinear orders", "method": {"name": "r²SCAN", "program": "dft", "known_error": "On compounds of Ce, Yb and the actinides in our tests, it told rightly whether a magnet has a net moment or is an antiferromagnet in 29 of 41, and gave moments to 30 of 43 that have no magnetic order."}, "notes": ["The moments are spins alone, and a site's is that within a sphere whose radius is about 0.4 of its atom's shortest bond.", "The values with spin–orbit coupling rest on a further run, with no atom moved and the spins started along c. All the others leave it out.", "Nearly all the compounds of Cm and Fr from which the hull is built are copies of like elements' compounds, so a missing competing phase is likelier than usual.", "The gap of a halide in r²SCAN is typically 25 to 35% too narrow, by our tests.", "With spin–orbit coupling a gap in r²SCAN is usually too narrow, so it needn't be nearer the real one than the gap without."], "caution": "Some of these results are doubtful; see the notes after them.", "values": {"magnetic_order": "ferromagnetic", "kind_of_order_is_decided_in_this_method": false, "net_moment_μB_per_formula_unit": 7.0, "magnetisation_T": 0.41, "site_moments_μB": {"Cm": 6.36}, "with_spin_orbit": {"sizes_of_spin_moments_μB": {"Cm": 6.18}, "net_spin_moment_μB_per_formula_unit": 6.83}, "without_it_on_the_same_k_points": {"sizes_of_spin_moments_μB": {"Cm": 6.36}, "net_spin_moment_μB_per_formula_unit": 7.0}, "list_of_orders": [{"order": "spins opposed in 2/3 of the Cm–Cm pairs at 6.55 Å", "energy_meV_per_magnetic_atom": -0.3}, {"order": "spins opposed in half of the Cm–Cm pairs at 6.55 Å", "energy_meV_per_magnetic_atom": 0.0}, {"order": "parallel spins", "energy_meV_per_magnetic_atom": 0}]}, "structure": {"cell": {"a": 9.262}, "sites": [["Fr", "8c", 0.25, 0.25, 0.25], ["Na", "4a", 0, 0, 0], ["Cm", "4b", 0.5, 0.5, 0.5], ["F", "24e", 0.2539, 0, 0]], "relaxed_in": "r²SCAN", "starting_structure": "a guess, made by putting other elements into another crystal's structure, with its cell estimated from like compounds, by learned potentials and a fit to DFT's volumes"}, "ground_state": {"method": "r²SCAN", "program": "dft", "energy_above_hull_meV_per_atom": 0}, "notes_on_the_results": {"notes": ["By their coarse meshes of k-points, the list's energies can be several meV off.", "The lowest orders that were compared lie within 1 meV per magnetic atom of each other, so in this method the crystal would order only below about 10 K, if at all, unless other pairs of spins couple more strongly.", "The magnetic order is undecided, since the lowest states are too close to rank with confidence. One of them has opposed spins and no net moment, and the values are for another.", "This is the lowest state found from three collinear starts. The list's distances and energies, per Cm, are from rougher runs with fewer k-points, on the structure relaxed from parallel spins. With the full k-points, and relaxed only where that promised a gain, the best other state lies within 0.1 meV per Cm of it."]}}